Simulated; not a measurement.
{"property": "local vibrational modes of a defect", "host": "zinc-blende AlAs", "formula": "AlAs", "defect": "a vacancy of As paired with an interstitial H", "symbol": "v_As–H_i", "charge": "0", "space_group_of_the_host": "F-43m", "series": ["Local modes of an interstitial H paired with another defect, in zinc-blende AlAs", "Local modes of v_As–H_i in zinc-blende AlAs, by charge", "Local modes of v_As–H_i(0) across hosts"], "method": "Every value is calculated by DFT, and not measured, in the plane-wave PAW program VASP 6.6.1, and is in the meta-GGA r²SCAN unless it's under another method's name. The cell has 64 sites, on the lattice of r²SCAN in our DFT code, with a shifted 2×2×2 k-mesh, a cutoff of 500 eV and the PAW files Al, As_GW and H_GW. Each run began with a rough one in PBEsol. The form and spin that it starts from were the lowest at this charge in HSE06, in a search of many sites, shapes and spins in our DFT code, on an earlier build, in which this charge is stable for some Fermi levels. That leaves out states whose carrier spreads into the host's bands. Such a search misses a lower form in about 4% of cases. r²SCAN relaxed that start, and moved the light atom (H#1) by ±0.02 Å along three axes. The other force constants began as the perfect supercell's in r²SCAN, with guessed springs for new bonds. Those that a local mode needs were then calculated, by further moves along it, until at least 95% of it lay along calculated moves. That analysis is by our own code. To compare methods, the GGAs PBEsol and RPBE were each set to relax the defect in that cell, and to move it there along the highest of those modes, up to three (only the highest of a degenerate set), allowing for a small change in their shape. All keep that one lattice. Each method's own would change its values. A stretch's anharmonic levels solve Schrödinger's equation on r²SCAN's curve along that mode alone. That leaves out its coupling to bends, rotation and the neighbours' own motion, which matters most for H between two atoms or in a strong hydrogen bond. There is no dispersion term, spin–orbit coupling, temperature or zero-point expansion of the lattice.", "lab_check": "For modes of H, r²SCAN passed a check against 43 measured lines, mostly stretches, in Si, Ge, III–V and II–VI compounds and oxides. Taking the anharmonic fundamental where one is given, it was 3.3% off on average and 12% at worst, and its changes between defects in one host were 15% off, with the right sign in all 61 that were over 3%. Ten of those stretches have only a harmonic value, which was 5% too high on average. With the same anharmonic shifts, HSE06 was about 4% off (mostly too high), PBEsol 6% (mostly too low) and RPBE 3%. Over both H and heavier atoms, 45 isotope shifts were 4.6% off. Most of the measured lines were read in abstracts, reviews and tables, and no mode in a gap of the host's bands was among them.", "known_error": "No larger cell was tried in this host. In silicon, a cell of this size with this k-mesh mostly gave wavenumbers up to 3% lower than one of 216 sites, and another structure for H beside Pt or Ag. Harder PAW files at 950 eV changed 115 defects' modes by 0.5% on average and 7% at most. Moving every atom changed three defects' by at most 0.2%. A mode near a band's edge can count as local in one cell and not in another, and one can be missed if it's weakly localised, above all in a gap, or if it lies mostly on a displaced neighbour. Under 1,000 cm⁻¹ HSE06's values, which come from its forces, are now and then rough. ", "definitions": "A local mode here lies outside the perfect crystal's phonon bands (over 1% above their top, or in a gap and 2.5% clear of them), and has at least 30% of its kinetic energy on the light atoms and their neighbours. The defect's other atoms may have modes of their own, which are given apart, and only where they were calculated and lie over 2% above the bands. The point group is that of the atoms within about 3 Å of the defect, to 0.05 Å. Modes that it makes degenerate are given as one, at their mean, since the cell's shape and its k-points can split them, and can lower the point group too. Wavenumbers are harmonic unless they're called anharmonic, and are for each element's commonest isotope. Whether a mode shows in infrared absorption or Raman scattering isn't calculated. A light atom's force constants and own wavenumbers are with every other atom held, along its three principal axes, and aren't lines of a spectrum. Its quartiles are those of the wavenumbers among which its kinetic energy along that axis is shared once all atoms move. Inside the host's bands these are rough, since they rest mostly on the perfect crystal's force constants, and are no sharp lines. A small v is a vacancy.", "notes": ["A light atom's bond is 1.2% off that of the search, whose cell had 216 sites, so this cell may be too small for it.", "In a cell of 64 sites with one k-point its structure, its electrons or its highest mode changed, so the methods aren't compared there, and HSE06 wasn't run.", "Its values may then still depend on the cell's size and the k-points."], "structure_in_r²SCAN": {"shape": "One H lies between the sites, with 2 Al at 1.83 to 1.84 Å. A 4-fold site of As is empty, 1.38 Å from the H.", "point_group": "C2v", "atoms_Å": {"H#1": "0.000 0.000 0.000", "Al#2": "0.238 -1.286 1.285", "Al#3": "0.237 1.288 -1.288", "Al#4": "-2.879 1.063 1.061", "Al#5": "-2.879 -1.061 -1.063", "Al#6": "0.025 4.225 -4.225", "Al#7": "0.026 7.135 -7.136", "As#8": "-1.316 2.709 -2.710", "As#9": "-1.316 8.650 -8.651"}, "largest_force_left_eV/Å": 0.007}, "electrons_in_r²SCAN": {"net_spin_μB": 0, "least_gap_within_one_spin_at_the_k_point_eV": 1.57, "energies_of_other_net_spins_above_it_unrelaxed_eV": {"2 μB": 1.5}}, "top_of_the_host's_phonon_bands_in_r²SCAN": "404 cm⁻¹, from the force constants of a perfect cell of 216 sites. Those lack the long-range field of the longest longitudinal optical waves, which may lie higher, or in a gap. Without that field a gap among the optical bands can also close, and a mode in it then isn't listed.", "local_modes": [{"r²SCAN_wavenumber_cm⁻¹": 1099, "degeneracy": 1, "lies": "172% above the host's phonon bands", "motion": "H#1 moves to and fro between Al#2 and Al#3, lengthening one distance as it shortens the other: an asymmetric stretch.", "shares_of_its_kinetic_energy": {"H#1": 0.99}, "moves_for_a_longest_of_1": {"H#1": "0.00 0.71 -0.71"}, "changes_of_bonds_with_those_moves": {"H#1–Al#2": 1.0, "H#1–Al#3": -1.0}, "direction_of_H#1's_move": "0° from a ⟨110⟩ direction", "isotopes_in_r²SCAN": [{"change": "D in place of H at H#1", "wavenumber_cm⁻¹": 783, "shift_cm⁻¹": -316.3, "ratio_of_H's_to_D's": 1.404}], "anharmonic_in_r²SCAN": {"fundamental_cm⁻¹": "not given, as the stretch pulls on the neighbours too hard for one coordinate to describe it, which makes its harmonic value rough too", "change_in_Al#2–H#1_in_Å_and_energy_in_eV": ["-0.443 0.743", "-0.222 0.130", "0.000 0.000", "0.222 0.125", "0.443 0.722"]}, "by_method_cm⁻¹": {"r²SCAN": 1099, "PBEsol": 1146, "RPBE": 1162}, "methods'_range_as_%_of_their_mean": 5.5}, {"r²SCAN_wavenumber_cm⁻¹": 709, "degeneracy": 1, "lies": "76% above the host's phonon bands", "motion": "H#1 moves across its bonds to Al#2 and Al#3: a bend, or wag.", "shares_of_its_kinetic_energy": {"H#1": 0.98}, "moves_for_a_longest_of_1": {"H#1": "-1.00 0.00 0.01"}, "changes_of_bonds_with_those_moves": {"H#1–Al#2": 0.13, "H#1–Al#3": 0.14}, "direction_of_H#1's_move": "0° from a ⟨100⟩ direction", "isotopes_in_r²SCAN": [{"change": "D in place of H at H#1", "wavenumber_cm⁻¹": 507, "shift_cm⁻¹": -201.7, "ratio_of_H's_to_D's": 1.398}], "by_method_cm⁻¹": {"r²SCAN": 709, "PBEsol": 651, "RPBE": 671}, "methods'_range_as_%_of_their_mean": 8.5}, {"r²SCAN_wavenumber_cm⁻¹": 683, "degeneracy": 1, "lies": "69% above the host's phonon bands", "motion": "H#1 moves across its bonds to Al#2 and Al#3: a bend, or wag.", "shares_of_its_kinetic_energy": {"H#1": 0.97}, "moves_for_a_longest_of_1": {"H#1": "-0.01 -0.71 -0.71"}, "direction_of_H#1's_move": "0° from a ⟨110⟩ direction", "isotopes_in_r²SCAN": [{"change": "D in place of H at H#1", "wavenumber_cm⁻¹": 493, "shift_cm⁻¹": -190.5, "ratio_of_H's_to_D's": 1.386}], "by_method_cm⁻¹": {"r²SCAN": 683, "PBEsol": 605, "RPBE": 616}, "methods'_range_as_%_of_their_mean": 12.4}, {"r²SCAN_wavenumber_cm⁻¹": 303, "degeneracy": 1, "lies": "in the gap between the host's phonon bands, from 217 to 329 cm⁻¹", "motion": "It's mostly a motion of other atoms, with under a tenth of its kinetic energy on H#1.", "shares_of_its_kinetic_energy": {"Al#3": 0.2, "Al#7": 0.2, "Al#6": 0.14, "Al#2": 0.13, "As#8": 0.05, "As#9": 0.04}, "moves_for_a_longest_of_1": {"H#1": "-0.03 -0.04 0.05", "Al#2": "0.79 0.09 -0.08", "Al#3": "-0.93 0.27 -0.25", "Al#4": "-0.04 0.08 -0.04", "Al#5": "-0.06 0.04 -0.08", "Al#6": "0.39 0.51 -0.51", "Al#7": "-0.35 0.66 -0.65", "As#8": "0.02 -0.20 0.20", "As#9": "0.05 -0.19 0.19"}, "changes_of_bonds_with_those_moves": {"H#1–Al#3": 0.31}}, {"r²SCAN_wavenumber_cm⁻¹": 290, "degeneracy": 1, "lies": "in the gap between the host's phonon bands, from 217 to 329 cm⁻¹", "motion": "It's mostly a motion of other atoms, with under a tenth of its kinetic energy on H#1.", "shares_of_its_kinetic_energy": {"Al#5": 0.21, "Al#4": 0.19, "Al#3": 0.17, "Al#2": 0.14}, "moves_for_a_longest_of_1": {"H#1": "0.30 0.00 -0.01", "Al#2": "0.31 -0.54 0.53", "Al#3": "0.46 0.53 -0.53", "Al#4": "-0.74 0.40 0.42", "Al#5": "-0.82 -0.42 -0.40", "Al#6": "-0.19 -0.03 0.02", "Al#7": "-0.15 0.00 0.00", "As#8": "0.03 -0.04 0.04", "As#9": "0.04 0.06 -0.06"}, "changes_of_bonds_with_those_moves": {"H#1–Al#2": 0.76, "H#1–Al#3": 0.76}}, {"r²SCAN_wavenumber_cm⁻¹": 274, "degeneracy": 1, "lies": "in the gap between the host's phonon bands, from 217 to 329 cm⁻¹", "motion": "It's mostly a motion of other atoms, with under a tenth of its kinetic energy on H#1.", "shares_of_its_kinetic_energy": {"Al#3": 0.2, "Al#2": 0.19, "Al#4": 0.14, "Al#5": 0.13}, "moves_for_a_longest_of_1": {"H#1": "0.60 0.00 0.00", "Al#2": "0.53 -0.57 0.57", "Al#3": "0.59 0.58 -0.57", "Al#4": "0.81 -0.13 -0.12", "Al#5": "0.78 0.12 0.13", "Al#6": "-0.13 -0.06 0.06", "Al#7": "-0.14 0.06 -0.06", "As#8": "0.07 -0.04 0.04", "As#9": "0.09 0.05 -0.05"}, "changes_of_bonds_with_those_moves": {"H#1–Al#2": 0.79, "H#1–Al#3": 0.8}}, {"r²SCAN_wavenumber_cm⁻¹": 226, "degeneracy": 1, "lies": "in the gap between the host's phonon bands, from 217 to 329 cm⁻¹", "motion": "It's mostly a motion of other atoms, with under a tenth of its kinetic energy on H#1.", "shares_of_its_kinetic_energy": {"Al#2": 0.19, "Al#3": 0.18, "As#9": 0.12, "As#8": 0.12}, "moves_for_a_longest_of_1": {"H#1": "-0.03 0.37 -0.37", "Al#2": "-0.17 0.70 -0.70", "Al#3": "0.15 0.69 -0.70", "Al#4": "-0.02 -0.07 0.01", "Al#5": "-0.02 -0.02 0.05", "Al#6": "0.05 0.04 -0.03", "Al#7": "-0.05 0.03 -0.03", "As#8": "0.20 -0.31 0.31", "As#9": "-0.20 -0.31 0.31"}, "changes_of_bonds_with_those_moves": {"H#1–Al#2": -0.47, "H#1–Al#3": 0.48}}], "light_atoms_in_r²SCAN": [{"atom": "H#1", "neighbours_Å": {"Al#2": 1.833, "Al#3": 1.837}, "angle_between_them_°": 165, "principal_axes": [{"axis": "0.00 0.71 -0.71", "force_constant_eV/Å²": 4.42, "own_wavenumber_cm⁻¹": 1092, "quartiles_cm⁻¹": [1100, 1100, 1100]}, {"axis": "1.00 0.00 -0.01", "force_constant_eV/Å²": 1.83, "own_wavenumber_cm⁻¹": 703, "quartiles_cm⁻¹": [710, 710, 710]}, {"axis": "0.01 0.71 0.71", "force_constant_eV/Å²": 1.7, "own_wavenumber_cm⁻¹": 676, "quartiles_cm⁻¹": [680, 680, 680]}], "harmonic_zero_point_energy_saved_by_D_meV": 45}], "bonds_by_method_Å": {"mean from H#1 to Al#2 and Al#3": {"r²SCAN": 1.835, "PBEsol": 1.835, "RPBE": 1.821}}, "host_crystal": {"primitive_cell_Å": ["2.8394 -2.8394 0.0000", "-2.8394 0.0000 -2.8393", "2.8394 2.8394 0.0000"], "supercell_matrices": {"64 sites": [[-2, -4, -2], [-2, 0, 2], [-2, 0, -2]]}}, "run_times": ["r²SCAN relaxation, force constants and local modes, in VASP, in the small cell, on a 2×2×2 k-mesh (64 atoms): 5,151 s on 32 vCPUs (AMD EPYC).", "r²SCAN relaxation and displacements, in VASP, in the small cell (64 atoms): 891 s on 16 vCPUs (AMD EPYC).", "PBEsol relaxation and displacements, in VASP, in the small cell, on a 2×2×2 k-mesh (64 atoms): 144 s on 32 vCPUs (Intel Xeon).", "RPBE relaxation and displacements, in VASP, in the small cell, on a 2×2×2 k-mesh (64 atoms): 380 s on 32 vCPUs (AMD EPYC).", "r²SCAN single point at another spin, in VASP, in the small cell, on a 2×2×2 k-mesh (64 atoms): 148 s on 32 vCPUs (Intel Xeon)."]}